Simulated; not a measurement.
{"formula": "Ra3HgTa2O9", "space_group": "P-3m1", "property": "band gap", "method": {"name": "HSE06, without phonons or spin–orbit coupling, but for the values that name the coupling", "program": "dft"}, "notes": ["HSE06's band edges were sought on its k-mesh, at points where the ground state's bands lie at or near their edges, and where its own levels pointed to a narrower gap. So a place that symmetry doesn't fix is usually taken from those bands, and is only rough.", "The change that spin–orbit coupling makes to the gap is from HSE06 made self-consistent with it.", "Coordinates of k are in the reciprocal axes of the conventional cell.", "The remaining notes are on the crystal's structure and ground state.", "Nearly all the compounds of Ra from which the hull is built are copies of like elements' compounds, so a missing competing phase is likelier than usual."], "values": {"band_gap_eV": 4.69, "gap_type": "indirect", "valence_top_at": "near k = (0.33, 0, 0.17)", "conduction_bottom_at": "K", "least_direct_gap_eV": 4.99, "least_direct_gap_at": "A", "band_gap_with_spin_orbit_eV": 4.57, "least_direct_gap_with_spin_orbit_eV": 4.78}, "structure": {"cell": {"a": 5.981, "c": 7.423}, "sites": [["Ra", "1a", 0, 0, 0], ["Ra", "2d", "1/3", "2/3", 0.3379], ["Hg", "1b", 0, 0, 0.5], ["Ta", "2d", "1/3", "2/3", 0.8361], ["O", "3e", 0.5, 0, 0], ["O", "6i", 0.1795, 0.8205, 0.6923]], "relaxed_in": "r²SCAN", "starting_structure": "a guess, made by putting other elements into a known structure and scaling its cell"}, "ground_state": {"method": "r²SCAN", "program": "dft", "energy_above_hull_meV_per_atom": 0, "band_gap_eV": 3.56, "band_gap_with_spin_orbit_eV": 3.46, "magnetic_order": "none"}, "notes_on_the_results": {"on_the_method": {"known_error": "In our tests on 35 oxides of early transition metals to which it gave over 4 eV, HSE06's gap was always wider than the measured one, mostly an edge of absorption, by 1.0 eV on average."}}, "run_times": {"this_property": ["HSE06 single point with band energies (15 atoms, 36 k-points, bands at 6 k-points): 54 s on 16 vCPUs (Intel Xeon).", "HSE06 single point (15 atoms, 18 k-points): 10 s on 16 vCPUs (Intel Xeon).", "HSE06+SOC single point (15 atoms, 18 k-points): 4.5 min on 32 vCPUs (Intel Xeon).", "Together these used 2.7 vCPU-hours."]}}